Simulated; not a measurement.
{"formula": "Lu6IrO12", "space_group": "R-3", "property": "altermagnetism and spin splitting", "method": {"name": "r²SCAN", "program": "dft", "known_error": "Its classing of a given order agreed with a second analysis for all 137 antiferromagnets in our tests, so it is as sure as the calculated order and structure."}, "notes": ["The values leave out spin–orbit coupling.", "The remaining notes are on the crystal's structure and ground state.", "With spin–orbit coupling a gap in r²SCAN is usually too narrow, so it needn't be nearer the real one than the gap without.", "The magnetic orders were compared without spin–orbit coupling, which is strong on Ir, and can change which is lowest.", "r²SCAN can choose the wrong magnetic order, or give one to a crystal that really has none."], "caution": "The crystal's structure or ground state is in some doubt; see the notes after the results.", "values": {"is_altermagnet": false, "largest_spin_moment_within_a_sphere_μB": 1.2}, "structure": {"cell": {"a": 9.591, "c": 9.106}, "sites": [["Lu", "18f", 0.0408, 0.2541, 0.6432], ["Ir", "3a", 0, 0, 0], ["O", "18f", 0.0311, 0.2216, 0.3989], ["O", "18f", 0.0381, 0.1879, 0.8872]], "relaxed_in": "r²SCAN", "starting_structure": "a guess, made by putting other elements into another crystal's structure, and relaxing or resizing it with learned potentials"}, "ground_state": {"method": "r²SCAN", "program": "dft", "energy_above_hull_meV_per_atom": 0, "magnetic_order": "antiferromagnetic"}, "notes_on_the_results": {"notes": ["In the calculated order, spins are opposed in 1/3 of the Ir–Ir pairs at 6.31 Å and in 2/3 at 8.22 Å. The real crystal's pattern can be another.", "It isn't an altermagnet, since a translation takes one spin's atoms to the other's, which makes the two spins' bands the same at every k-point. None of the orders that were searched is one.", "The remaining notes are on the crystal's structure and ground state.", "The ground state's band edges weren't searched for again with spin–orbit coupling, so its gap with that may be too wide.", "Without a U, the gap in r²SCAN of a compound with moments on an open d shell can be several times too narrow."]}}